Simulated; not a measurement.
{"material": "R-3m Pt₂Te₃(0001) on Ibam Ba₂ZnBi₂(110)", "family": "metals on semiconductors and insulators", "design": {"substrate": "Ba2ZnBi2", "film": "Pt2Te3", "fit": 1}, "method": "One abrupt interface between two stoichiometric slabs in vacuum, at 0 K, with the film strained to the substrate. Indices are on the axes of each space group's standard setting. Each crystal was relaxed beforehand in r²SCAN+rVV10 in VASP. The learned potential PET-MAD ranked its faces and endings, and with D3 chose the arrangement, and but for magnetic metals and some other magnets set the film's thinning and inner displacements and each slab's far face, which DFT holds as they are. r²SCAN+rVV10 in our DFT code (PAW, 480 eV, dipole correction) relaxed up to 6 Å on each side of the interface, and the same atoms of each slab alone, for up to three pairs of endings. The values are those of the pair with the highest work of separation less the cost of its two cuts, which is the potential's less what the bare slabs gain in DFT. Band edges are those of the unstrained bulk crystals in HSE06, plus any spin–orbit shift from r²SCAN in VASP, lined up by the atoms' potentials in each slab's middle, and followed to the interface along any field there.", "check_against_measurements": {"summary": "The barriers were compared with published measurements on 249 pairs, whatever face was measured and with a pair's two barriers related by its measured gap, and were 0.45 eV off for electrons and 0.53 for holes (root mean square), with the largest misses on wide gaps. Their differences between two substrates under one metal beat predicting none, though for electrons only narrowly without the gaps of over 5 eV, but those between two metals on one substrate didn't: they were 0.44 eV off against 0.38, though 70% of those measured at 0.2 eV or more had the right sign. The works were compared with those of 62 pairs, mostly from liquid drops on ceramics or glass and then raised by 28% (the median by which the solid metals' calculated surface energies exceed their liquids' measured surface tensions), and were 0.76 J/m² too high on average, most of all on nitrides, SiC and diamond, and their differences were worse than predicting none (1.04 against 0.54 J/m²). The dipole is unchecked. Where two metals' barriers were calculated to differ by 0.65 eV or more, the measured difference was typically a third of that, so a ranking of metals is the calculation's, and may not hold in real contacts. The 25 electron barriers that were calculated at 0.6 eV or less, with 1.5 eV or more for holes, were 0.5 eV too low on average. About a fifth of the library was added after this comparison: most of its magnets, ordered alloys and semimetals, every crystal of over 24 atoms, and those with Pr, Nd or a noble gas. Eleven electron barriers with those metals, seven of them Cr's, were then 0.77 eV off, or 0.43 without Cr on BN, which was 2.2 eV too low. Three more were stopped unfinished.", "properties": {"electron barrier": {"bar": "missed, with an error in a change of substrate of 0.63 eV, against a bar of 0.40 and 1.31 for predicting no change", "least_change_taken_as_resolved": "0.65 eV"}, "hole barrier": {"bar": "missed, with an error in a change of substrate of 0.80 eV, against a bar of 0.40 and 1.71 for predicting no change", "least_change_taken_as_resolved": "0.8 eV"}}, "failed": {"a barrier's change between two metals on one substrate": "an error of 0.44 eV, against a bar of 0.40 and 0.38 for predicting no change", "work of separation": "an error in a change of 1.04 J/m², against a bar of 0.45 and 0.54 for predicting no change"}}, "known_limit": "Against measurements of liquid metals on crystals with a gap, this method's works of separation did worse than predicting no change. They are those of ideal, clean faces, and can be many times the measured ones, above all on diamond, SiC and nitrides. Our DFT code often warns that a k-mesh, which is shifted off Γ, lacks the crystal's symmetry. For 107 bulk crystals with that warning, the HSE06 gaps were within 0.1 eV of VASP's. Its effect on the slabs is untested.", "warnings": ["Spin–orbit coupling may close or invert Ba₂ZnBi₂'s gap, which these edges don't allow for, so they may be out by a few tenths of an eV.", "Nothing tests how far the two crystals would react in time, or whether this interface could be grown. Other faces, endings or oxygen contents can give very different values."], "caution": "Some of these results are doubtful; see the notes after them.", "substrate": {"formula": "Ba2ZnBi2", "space_group": "Ibam", "lattice_lengths_A": [7.304, 14.387, 7.094], "face": "(110)", "cells_in_the_ending": 1, "outer_planes_before_relaxing": "Ba, Bi at 0.7 Å, Ba at 1.8 Å, Bi at 2.2 Å", "on_the_relaxed_bare_face": "each element's outermost atom lies at a depth of 0.0 Å for Ba, 0.5 Å for Bi and 2.6 Å for Zn", "hse06_gap_eV": 0.03, "r2scan_rvv10_gap_without_spin_orbit_coupling_eV": 0.37, "spin_orbit_coupling_included": true, "bare_ionisation_energy_eV": 2.18, "bare_electron_affinity_eV": 2.15}, "film": {"formula": "Pt2Te3", "space_group": "R-3m", "lattice_lengths_A": [4.014, 4.014, 51.778], "face": "(0001)", "cells_in_the_ending": 1, "outer_planes_before_relaxing": "Te, Pt at 1.4 Å, Te at 2.7 Å", "on_the_relaxed_bare_face": "each element's outermost atom lies at a depth of 0.0 Å for Te and 1.4 Å for Pt", "note": "The lattice lengths are the unstrained crystal's, and the bare levels the strained film's.", "bare_work_function_eV": 4.72}, "fit": "8 cells of Pt₂Te₃(0001) on 2 of Ba₂ZnBi₂(110), with [10-10] along [001], in 114.5 Å² and 160 atoms; the film is strained by +2.0% and +0.5% in the plane and −1.5% along its normal", "values": {"electron_barrier_eV": 0.49, "hole_barrier_eV": -0.46, "work_of_separation_J_per_m2": 0.55, "shortest_distance_across_A": 3.29, "interface_dipole_eV": 2.07}, "standard_errors": {"electron_barrier_eV": 0.46, "hole_barrier_eV": 0.46, "interface_dipole_eV": 0.46}, "definitions": {"electron_barrier_eV": "The substrate's conduction edge less the Fermi level.", "hole_barrier_eV": "The Fermi level less the substrate's valence edge.", "work_of_separation_J_per_m2": "The energy to part the interface into two relaxed slabs, with the film still strained.", "shortest_distance_across_A": "The shortest distance between an atom of the substrate and one of the film.", "interface_dipole_eV": "How far joining raises the film's levels against the substrate's, from where a common vacuum level puts them.", "standard_errors": "Rough allowances for tied endings, a field in a slab, charge in r²SCAN's bands or a semimetal's gap on the k-mesh. They aren't statistical, and leave out the method's own error."}, "search": ["the learned potential PET-MAD, with D3's dispersion, relaxed 32 placings, and has a work of separation of 0.58 J/m² for this one", "Ba₂ZnBi₂ ends, before relaxing and in one cell of its face, in Ba, Bi at 0.7 Å, Ba at 1.8 Å, Bi at 2.2 Å", "Pt₂Te₃ ends, before relaxing and in one cell of its face, in Te, Pt at 1.4 Å, Te at 2.7 Å"], "other_endings": [], "bonding": "shortest distance across 3.29 Å (Te–Ba, the film's atom first); contacts within 1.17 times their covalent radii and 0.7 Å of both atoms' shortest: Te–Ba 7.0 per nm² at 3.29–3.95 Å, Pt–Ba 0.9 per nm² at 3.76 Å", "structure": {"cell_A": [[7.094, 0.0, 0.0], [0.0, 16.135, 0.0], [0.0, 0.0, 56.0]], "symbols": "Ba Bi Ba Bi Zn Zn Bi Ba Bi Ba Ba Bi Ba Bi Zn Zn Bi Ba Bi Ba Ba Bi Ba Bi Zn Zn Bi Ba Bi Ba Ba Bi Ba Bi Zn Zn Bi Ba Bi Ba Ba Bi Ba Bi Zn Zn Bi Ba Bi Ba Ba Bi Ba Bi Zn Zn Bi Ba Bi Ba Ba Bi Ba Bi Zn Zn Bi Ba Bi Ba Ba Bi Ba Bi Zn Zn Bi Ba Bi Ba Te Pt Te Te Pt Pt Te Te Pt Te Te Pt Te Te Pt Pt Te Te Pt Te Te Pt Te Te Pt Pt Te Te Pt Te Te Pt Te Te Pt Pt Te Te Pt Te Te Pt Te Te Pt Pt Te Te Pt Te Te Pt Te Te Pt Pt Te Te Pt Te Te Pt Te Te Pt Pt Te Te Pt Te Te Pt Te Te Pt Pt Te Te Pt Te", "substrate_atoms": 80, "positions_from_the_learned_potential_A": [[3.54, 1.13, 7.19], [7.09, 1.1, 7.65], [7.09, 4.51, 8.81], [3.54, 3.93, 9.1], [5.38, 1.84, 9.8], [1.71, 1.85, 9.8], [7.09, 7.77, 10.39], [3.54, 7.16, 10.74], [7.09, 2.59, 11.9], [3.55, 2.62, 12.57], [7.09, 5.84, 13.5], [3.55, 5.86, 14.19], [0.0, 1.25, 15.26], [3.55, 0.68, 15.66], [1.77, 6.61, 16.29], [5.32, 6.61, 16.29], [0.0, 4.47, 16.92], [3.55, 3.91, 17.32], [3.55, 7.37, 18.39], [0.0, 7.38, 19.08], [7.09, 2.54, 20.01], [3.55, 2.55, 20.71], [3.55, 6.01, 21.78], [7.09, 5.44, 22.17], [1.77, 3.31, 22.8], [5.32, 3.31, 22.8], [0.0, 1.17, 23.43], [3.55, 0.6, 23.83], [3.55, 4.06, 24.9], [0.0, 4.07, 25.59], [3.55, 7.3, 26.53], [7.02, 7.31, 27.2], [3.61, 2.71, 28.34], [0.07, 2.14, 28.69], [1.89, 15.97, 29.24], [5.36, 15.99, 29.31], [3.49, 5.9, 29.98], [7.08, 5.34, 30.9], [3.67, 0.75, 31.32], [0.21, 0.77, 31.87], [7.09, 9.2, 7.19], [3.54, 9.17, 7.65], [3.55, 12.58, 8.81], [7.09, 12.0, 9.1], [1.83, 9.91, 9.8], [5.25, 9.91, 9.8], [3.54, 15.84, 10.39], [7.09, 15.23, 10.74], [3.54, 10.66, 11.9], [0.0, 10.69, 12.57], [3.55, 13.91, 13.5], [0.0, 13.92, 14.19], [3.55, 9.32, 15.26], [7.09, 8.75, 15.66], [5.32, 14.68, 16.29], [1.77, 14.68, 16.29], [3.55, 12.54, 16.92], [7.09, 11.97, 17.32], [7.09, 15.44, 18.39], [3.55, 15.45, 19.08], [3.55, 10.61, 20.01], [0.0, 10.62, 20.71], [0.0, 14.08, 21.78], [3.55, 13.51, 22.17], [5.32, 11.37, 22.8], [1.77, 11.37, 22.8], [3.55, 9.24, 23.43], [7.09, 8.67, 23.83], [7.09, 12.13, 24.9], [3.55, 12.14, 25.59], [7.09, 15.37, 26.53], [3.62, 15.37, 27.18], [7.03, 10.81, 28.34], [3.47, 10.23, 28.68], [5.26, 7.96, 29.31], [1.7, 7.93, 29.21], [0.06, 13.96, 30.0], [3.54, 13.36, 30.97], [6.98, 8.89, 31.33], [3.32, 8.83, 31.85], [1.89, 14.86, 48.81], [0.7, 0.74, 47.45], [6.6, 14.86, 46.1], [1.87, 14.87, 43.42], [0.67, 0.75, 42.25], [3.03, 0.75, 40.8], [1.83, 14.87, 39.62], [0.58, 0.73, 37.01], [6.5, 14.86, 35.64], [1.78, 14.87, 34.26], [1.89, 2.75, 48.81], [0.7, 4.77, 47.45], [6.6, 2.76, 46.1], [1.87, 2.77, 43.42], [0.67, 4.78, 42.25], [3.03, 4.78, 40.8], [1.83, 2.76, 39.62], [0.66, 4.79, 37.02], [6.51, 2.76, 35.67], [1.76, 2.78, 34.28], [5.44, 0.74, 48.81], [4.24, 2.76, 47.45], [3.05, 0.74, 46.1], [5.41, 0.75, 43.42], [4.22, 2.77, 42.25], [6.57, 2.76, 40.8], [5.38, 0.75, 39.62], [4.16, 2.77, 37.05], [2.92, 0.74, 35.7], [5.21, 0.75, 34.38], [1.89, 6.79, 48.81], [0.7, 8.81, 47.45], [6.6, 6.79, 46.1], [1.87, 6.8, 43.42], [0.67, 8.82, 42.25], [3.03, 8.82, 40.8], [1.83, 6.8, 39.62], [0.63, 8.82, 37.01], [6.57, 6.77, 35.63], [1.79, 6.73, 34.2], [5.44, 4.77, 48.81], [4.24, 6.79, 47.45], [3.05, 4.77, 46.1], [5.41, 4.78, 43.42], [4.22, 6.8, 42.25], [6.57, 6.8, 40.8], [5.38, 4.78, 39.62], [4.18, 6.8, 36.95], [3.0, 4.78, 35.61], [5.37, 4.76, 34.22], [1.89, 10.82, 48.81], [0.7, 12.84, 47.45], [6.6, 10.82, 46.1], [1.87, 10.83, 43.42], [0.67, 12.85, 42.25], [3.03, 12.85, 40.8], [1.83, 10.83, 39.62], [0.64, 12.84, 37.0], [6.56, 10.84, 35.6], [1.81, 10.88, 34.21], [5.44, 8.81, 48.81], [4.24, 10.82, 47.45], [3.05, 8.81, 46.1], [5.41, 8.82, 43.42], [4.22, 10.83, 42.25], [6.57, 10.83, 40.8], [5.38, 8.82, 39.62], [4.19, 10.81, 36.95], [3.0, 8.81, 35.57], [5.47, 8.79, 34.29], [5.44, 12.84, 48.81], [4.24, 14.86, 47.45], [3.05, 12.84, 46.1], [5.41, 12.85, 43.42], [4.22, 14.87, 42.25], [6.57, 14.87, 40.8], [5.38, 12.85, 39.62], [4.16, 14.84, 37.04], [3.0, 12.85, 35.62], [5.34, 12.85, 34.2]], "relaxed_positions_A": [[3.54, 1.13, 7.19], [7.09, 1.1, 7.65], [7.09, 4.51, 8.81], [3.54, 3.93, 9.1], [5.38, 1.84, 9.8], [1.71, 1.85, 9.8], [7.09, 7.77, 10.39], [3.54, 7.16, 10.74], [7.09, 2.59, 11.9], [3.55, 2.62, 12.57], [7.09, 5.84, 13.5], [3.55, 5.86, 14.19], [0.0, 1.25, 15.26], [3.55, 0.68, 15.66], [1.77, 6.61, 16.29], [5.32, 6.61, 16.29], [0.0, 4.47, 16.92], [3.55, 3.91, 17.32], [3.55, 7.37, 18.39], [0.0, 7.38, 19.08], [7.09, 2.54, 20.01], [3.55, 2.55, 20.71], [3.55, 6.01, 21.78], [7.09, 5.44, 22.17], [1.77, 3.31, 22.8], [5.32, 3.31, 22.8], [0.0, 1.17, 23.43], [3.55, 0.6, 23.83], [3.55, 4.06, 24.9], [0.0, 4.07, 25.59], [3.55, 7.3, 26.53], [7.01, 7.27, 27.21], [3.6, 2.7, 28.28], [0.08, 2.15, 28.69], [1.9, 16.01, 29.24], [5.36, 16.05, 29.3], [3.47, 5.91, 29.88], [7.02, 5.35, 30.73], [3.67, 0.82, 31.28], [0.21, 0.73, 31.88], [7.09, 9.2, 7.19], [3.54, 9.17, 7.65], [3.55, 12.58, 8.81], [7.09, 12.0, 9.1], [1.83, 9.91, 9.8], [5.25, 9.91, 9.8], [3.54, 15.84, 10.39], [7.09, 15.23, 10.74], [3.54, 10.66, 11.9], [0.0, 10.69, 12.57], [3.55, 13.91, 13.5], [0.0, 13.92, 14.19], [3.55, 9.32, 15.26], [7.09, 8.75, 15.66], [5.32, 14.68, 16.29], [1.77, 14.68, 16.29], [3.55, 12.54, 16.92], [7.09, 11.97, 17.32], [7.09, 15.44, 18.39], [3.55, 15.45, 19.08], [3.55, 10.61, 20.01], [0.0, 10.62, 20.71], [0.0, 14.08, 21.78], [3.55, 13.51, 22.17], [5.32, 11.37, 22.8], [1.77, 11.37, 22.8], [3.55, 9.24, 23.43], [7.09, 8.67, 23.83], [7.09, 12.13, 24.9], [3.55, 12.14, 25.59], [7.09, 15.37, 26.53], [3.62, 15.33, 27.18], [7.03, 10.79, 28.29], [3.46, 10.23, 28.69], [5.25, 8.01, 29.31], [1.66, 7.97, 29.24], [0.07, 13.98, 29.89], [3.59, 13.4, 30.84], [6.97, 8.93, 31.3], [3.3, 8.8, 31.88], [1.92, 14.86, 48.81], [0.73, 0.75, 47.45], [6.63, 14.86, 46.1], [1.9, 14.87, 43.42], [0.7, 0.76, 42.25], [3.06, 0.76, 40.8], [1.86, 14.87, 39.63], [0.59, 0.75, 37.04], [6.52, 14.86, 35.67], [1.79, 14.86, 34.31], [1.92, 2.76, 48.81], [0.73, 4.78, 47.45], [6.63, 2.76, 46.1], [1.9, 2.77, 43.42], [0.7, 4.79, 42.25], [3.06, 4.79, 40.8], [1.86, 2.77, 39.63], [0.65, 4.79, 37.06], [6.52, 2.78, 35.7], [1.76, 2.81, 34.32], [5.47, 0.75, 48.81], [4.28, 2.76, 47.45], [3.09, 0.75, 46.1], [5.45, 0.76, 43.42], [4.25, 2.77, 42.25], [6.61, 2.77, 40.8], [5.41, 0.76, 39.63], [4.16, 2.79, 37.07], [2.93, 0.76, 35.71], [5.23, 0.76, 34.43], [1.92, 6.8, 48.81], [0.73, 8.81, 47.45], [6.63, 6.8, 46.1], [1.9, 6.81, 43.42], [0.7, 8.82, 42.25], [3.06, 8.82, 40.8], [1.86, 6.81, 39.63], [0.65, 8.83, 37.05], [6.57, 6.79, 35.68], [1.78, 6.75, 34.28], [5.47, 4.78, 48.81], [4.28, 6.8, 47.45], [3.09, 4.78, 46.1], [5.45, 4.79, 43.42], [4.25, 6.81, 42.25], [6.61, 6.81, 40.8], [5.41, 4.79, 39.63], [4.19, 6.81, 37.0], [3.0, 4.79, 35.66], [5.37, 4.79, 34.28], [1.92, 10.83, 48.81], [0.73, 12.85, 47.45], [6.63, 10.83, 46.1], [1.9, 10.84, 43.42], [0.7, 12.86, 42.25], [3.06, 12.86, 40.8], [1.86, 10.84, 39.63], [0.64, 12.86, 37.04], [6.56, 10.85, 35.65], [1.82, 10.89, 34.28], [5.47, 8.81, 48.81], [4.28, 10.83, 47.45], [3.09, 8.81, 46.1], [5.45, 8.82, 43.42], [4.25, 10.84, 42.25], [6.61, 10.84, 40.8], [5.41, 8.82, 39.63], [4.2, 10.83, 37.01], [3.02, 8.82, 35.63], [5.46, 8.81, 34.36], [5.47, 12.85, 48.81], [4.28, 14.86, 47.45], [3.09, 12.85, 46.1], [5.45, 12.86, 43.42], [4.25, 14.87, 42.25], [6.61, 14.87, 40.8], [5.41, 12.86, 39.63], [4.16, 14.86, 37.07], [3.01, 12.85, 35.68], [5.32, 12.85, 34.27]], "largest_force_eV_per_A": 0.021}, "notes_on_the_results": {"warnings": ["The Fermi level has reached r²SCAN's own valence band, whose carriers hold it back, so the barriers are less sure. The edges are read just behind the relaxed atoms.", "A negative barrier's size isn't reliable, since the edges were corrected after the charge had settled, and the k-mesh misses the band's extremum. It means that there is little or no barrier, and that the other is about the gap."]}, "run_times": ["structure search with the learned potential PET-MAD and D3 (160 atoms): 239 s on 16 vCPUs (AMD EPYC).", "r²SCAN+rVV10 potentials and edges of a bulk crystal in our DFT code (10 atoms): 13 s on 16 vCPUs (AMD EPYC).", "HSE06 band edges of a bulk crystal in our DFT code (10 atoms): 21 s on 16 vCPUs (AMD EPYC).", "r²SCAN+rVV10 relaxation of a slab in our DFT code, 3 runs (80 to 160 atoms): 211 to 1,175 s each on 16 vCPUs (Intel Xeon).", "r²SCAN+rVV10 single point of a slab in our DFT code (160 atoms): 499 s on 60 vCPUs (Intel Xeon).", "r²SCAN+rVV10 single point of a slab in our DFT code, 2 runs (80 atoms): 72 to 194 s each on 16 vCPUs (Intel Xeon)."]}